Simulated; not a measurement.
{"formula": "Ba4YRu3O12", "space_group": "Cm", "property": "Bader charges", "method": {"name": "r²SCAN, with Bader's analysis of the density", "program": "our DFT code", "known_error": "In our tests on over 100 crystals, our DFT code's and VASP's mean charges of an element differed by 0.01 e in the median, and by about 0.3 e at most, in perchlorates, where our DFT code's match a calculation with all the electrons."}, "notes": ["Sites are numbered by element in the order of the structure's list, and are given only where an element's atoms differ by 0.05 e or more.", "A Bader charge is not an oxidation state: in a salt it's usually smaller, and in an alloy it also counts how the atoms share the space.", "Our own script averages the atoms' charges, and gives any maximum of the density on a bond between two like atoms of a non-metal or metalloid to those atoms.", "The remaining notes are on the crystal's structure and ground state.", "The crystal's structure is within 0.1 Å of space group C2/m.", "r²SCAN can choose the wrong magnetic order, or give one to a crystal that really has none."], "caution": "The crystal's structure or ground state is in some doubt; see the notes after the results.", "values": {"mean_charges_e": {"Ba": 1.62, "Y": 2.2, "Ru": 1.84, "O": -1.18}, "charges_of_unlike_sites_e": {"Ru1": 1.93, "Ru2": 1.64, "Ru3": 1.96, "O1": -1.23, "O2": -1.23, "O3": -1.15, "O4": -1.14, "O5": -1.15, "O6": -1.23, "O7": -1.22, "O8": -1.14}, "mean_basin_volumes_Å3": {"Ba": 22.9, "Y": 11.7, "Ru": 10.0, "O": 13.1}}, "structure": {"cell": {"a": 10.228, "b": 5.876, "c": 10.216, "beta": 108.63}, "sites": [["Ba", "2a", 0, 0, 0], ["Ba", "2a", 0.1566, 0, 0.4605], ["Ba", "2a", 0.414, 0, 0.243], ["Ba", "2a", 0.5739, 0, 0.7069], ["Y", "2a", 0.2866, 0, 0.8531], ["Ru", "2a", 0.6956, 0, 0.0932], ["Ru", "2a", 0.7858, 0, 0.3516], ["Ru", "2a", 0.8778, 0, 0.6128], ["O", "2a", 0.073, 0, 0.7093], ["O", "2a", 0.5, 0, 0.9974], ["O", "2a", 0.6786, 0, 0.49], ["O", "2a", 0.895, 0, 0.2155], ["O", "4b", 0.1664, 0.2639, 0.2288], ["O", "4b", 0.2304, 0.2646, 0.9782], ["O", "4b", 0.3431, 0.2644, 0.727], ["O", "4b", 0.4079, 0.2694, 0.4763]], "relaxed_in": "r²SCAN", "starting_structure": "a guess, made by putting other elements into another crystal's structure, and relaxing or resizing it with learned potentials"}, "ground_state": {"method": "r²SCAN", "program": "our DFT code", "energy_above_hull_meV_per_atom": 5, "magnetic_order": "antiferromagnetic"}, "notes_on_the_results": {"notes": ["The remaining notes are on the crystal's structure and ground state.", "The crystal's relaxation began in space group R-3m with 20 atoms in the primitive cell, and didn't keep that symmetry.", "Without a U, the gap in r²SCAN of a compound with moments on an open d shell can be several times too narrow.", "The ground state leaves out spin–orbit coupling, which is strong on Ru, and can change or remove the moments, and with them the order and any gap."]}, "run_times": {"this_property": ["Our DFT code, r²SCAN single point with Bader charges (40 atoms, 80 k-points, spin-polarised): 1.9 min on 16 vCPUs (AMD EPYC)."]}}